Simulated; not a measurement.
{"formula": "MgPt6Sb", "space_group": "P4/mmm", "property": "Bader charges", "method": {"name": "r²SCAN, with Bader's analysis of the density", "program": "our DFT code", "known_error": "In our tests on over 100 crystals, our DFT code's and VASP's mean charges of an element differed by 0.01 e in the median, and by about 0.3 e at most, in perchlorates, where our DFT code's match a calculation with all the electrons."}, "notes": ["A Bader charge is not an oxidation state: in a salt it's usually smaller, and in an alloy it also counts how the atoms share the space.", "Our own script averages the atoms' charges, and gives any maximum of the density on a bond between two like atoms of a non-metal or metalloid to those atoms.", "Electrons between the atoms, as in an electride, count as an atom's unless the density has a maximum there.", "The values leave out spin–orbit coupling."], "structure": {"cell": {"a": 5.619, "c": 4.003}, "sites": [["Mg", "1a", 0, 0, 0], ["Pt", "2f", 0, 0.5, 0], ["Pt", "4k", 0.2454, 0.2454, 0.5], ["Sb", "1c", 0.5, 0.5, 0]], "relaxed_in": "r²SCAN", "starting_structure": "a guess, made by putting other elements into another crystal's structure, and relaxing or resizing it with learned potentials"}, "values": {"mean_charges_e": {"Mg": 1.66, "Pt": -0.46, "Sb": 1.12}, "mean_basin_volumes_Å3": {"Mg": 5.0, "Pt": 17.8, "Sb": 14.5}}, "ground_state": {"method": "r²SCAN", "program": "our DFT code", "energy_above_hull_meV_per_atom": 29, "magnetic_order": "none"}, "run_times": {"this_property": ["Our DFT code, r²SCAN single point with Bader charges (8 atoms, 686 k-points): 40 s on 4 vCPUs (Intel Xeon)."]}}